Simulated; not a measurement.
{"formula": "Ti2Ag3", "space_group": "P4/nmm", "property": "orbital make-up of the electronic states", "method": {"name": "r²SCAN, with Löwdin's projections of the states", "program": "our DFT code", "known_error": "In our tests on 61 crystals, our DFT code and VASP agreed within 0.05 eV on a centre and 1 point on a share nine times in ten, but another choice of orbitals often changes a share by 10 to 60% of itself, and typically moves a centre by 0.1 eV, or by 0.3 for an early metal's d and 0.7 for a metal's p."}, "notes": ["Our DFT code projects the states on free atoms' orbitals, made orthogonal by Löwdin's method, and our own script averages over energy, so counts and shares are approximate.", "A shell's centre is the mean energy of the middle 80% of its filled states, over all its element's atoms, and its marks are the means around their 10% and 90% points. Its count includes its share of the bonds, so a formally empty shell has one too.", "Energies are from the Fermi level, and states are counted down to −12 eV, or −17 for Ti 3d. A shell may have gaps between its marks, so its centre is a mean and needn't be a level. Weight in a distant band can pull a mark far out, and the centre too.", "Densities of states are of both spins, and are converged to about 5%, except beside narrow peaks and in dips. Those at the Fermi level are averaged over about 0.1 eV, so beside a steep edge they take in its tail.", "The rest of the states lies in shells that aren't named, such as most elements' outer s, or in no orbital, as between the atoms. Most metals' empty p shells aren't projected on, so their neighbours' counts and shares take in part of that weight.", "The remaining notes are on the crystal's structure and ground state.", "r²SCAN can give a metal moments that are too large, or that the real one lacks, and can choose the wrong order."], "values": {"filled_shells": {"Ti 3d": {"electrons_per_atom": 2.9, "centre_eV": -1.42, "lower_mark_eV": -4.9, "upper_mark_eV": -0.3}, "Ag 4d": {"electrons_per_atom": 9.7, "centre_eV": -5.39, "lower_mark_eV": -6.4, "upper_mark_eV": -4.2}}, "states_at_the_fermi_level_per_eV_per_atom": 0.41, "mean_states_per_eV_per_atom_in_ranges_from_the_fermi_level": {"−1.5 to 0 eV": 0.73, "−0.3 to 0 eV": 0.44, "0 to 0.3 eV": 0.42, "0 to 1.5 eV": 1.12}, "shares_at_the_fermi_level_percent": {"Ti 3d": 71, "Ag 4d": 4, "the rest": 25}, "states_at_the_fermi_level_per_eV_per_atom_of_its_element": {"Ti 3d": 0.73, "Ag 4d": 0.028}}, "structure": {"origin_choice": 2, "cell": {"a": 3.337, "c": 15.177}, "sites": [["Ti", "2c", 0.25, 0.25, 0.0523], ["Ti", "2c", 0.25, 0.25, 0.6489], ["Ag", "2c", 0.25, 0.25, 0.253], ["Ag", "2c", 0.25, 0.25, 0.4503], ["Ag", "2c", 0.25, 0.25, 0.8481]], "relaxed_in": "r²SCAN", "starting_structure": "a guess, made by putting other elements into another crystal's structure, and relaxing or resizing it with learned potentials"}, "ground_state": {"method": "r²SCAN", "program": "our DFT code", "energy_above_hull_meV_per_atom": 64, "magnetic_order": "antiferromagnetic"}, "notes_on_the_results": {"notes": ["Within 1.5 eV of the Fermi level the density of states, per eV and atom and averaged over about 0.1 eV, is highest (1.64) at +1.10 eV. Within 1.5 eV of the Fermi level it is lowest (0.41) at the Fermi level."]}, "run_times": {"this_property": ["Our DFT code, r²SCAN single point with density of states (10 atoms, 363 k-points, 2,000-point k-mesh for the density of states, spin-polarised): 63 s on 16 vCPUs (AMD EPYC)."]}}